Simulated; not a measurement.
{"formula": "Mn5Al", "space_group": "Cmmm", "property": "magnetocrystalline anisotropy and orbital moments", "method": {"name": "r²SCAN with spin–orbit coupling, in the projected form, by second variation, summed by tetrahedra", "program": "dft", "known_error": "On 20 ferromagnetic metals in our tests, given their measured structures and orders, it had the measured easy direction for 16 and the anisotropy constant within a factor of two for 10, but another order can reverse its sign. r²SCAN has no unique form for spins that can tilt. On 60 random magnets with small cells, in the DFT code but with smearing, older PAW data and coarser k-meshes, the spin–orbit part in its multicollinear form, which we trust less, differed from the projected form's by a median of 21%, and had the other sign for 6. In the projected form, second variation came within 10% of self-consistent runs for 56 of the 58 of those that had both."}, "notes": ["The anisotropy is for 0 K, and includes the dipolar energy. We haven't tested the orbital moments against measurements.", "The remaining notes are on the crystal's structure and ground state.", "r²SCAN can give a metal moments that are too large, or that the real one lacks, and can choose the wrong order.", "r²SCAN's large moments on Mn made several metals' volumes over 5% too large in our tests."], "caution": "The crystal's structure or ground state is in some doubt; see the notes after the results.", "values": {"anisotropy_constant_MJ_per_m3": 0.047, "anisotropy_energy_meV_per_magnetic_atom": 0.0052, "easy_axis": "c", "hard_axis": "b", "direction_is_clear_of_the_k_point_error": true, "orbital_moments_μB": {"spins along c": {"Mn1": 0.008, "Mn2": 0.006, "Mn3": 0.009}, "spins along a": {"Mn1": 0.008, "Mn2": 0.009, "Mn3": 0.007}}}, "structure": {"cell": {"a": 4.358, "b": 9.27, "c": 4.367}, "sites": [["Mn", "2a", 0, 0, 0], ["Mn", "4i", 0, 0.3326, 0], ["Mn", "4j", 0, 0.1732, 0.5], ["Al", "2c", 0.5, 0, 0.5]], "relaxed_in": "r²SCAN", "starting_structure": "a guess, made by putting other elements into a known structure and scaling its cell"}, "ground_state": {"method": "r²SCAN", "program": "dft", "energy_above_hull_meV_per_atom": 17, "magnetic_order": "antiferromagnetic"}, "notes_on_the_results": {"notes": ["In the calculated order, spins are opposed in all of the Mn3–Mn3 pairs at 2.60 Å and in all of the Mn2–Mn3 pairs at 2.64 Å. An element's sites are numbered as they come in the structure. The real crystal's pattern can be another.", "Spin–orbit coupling is added to the collinear state by second variation. In r²SCAN the spin moments within atomic spheres are Mn1 ±3.80, Mn2 ±3.72, Mn3 ±3.70, Al ±0.09 μB.", "The easiest direction is c. Spins along a cost 0.0052 meV per magnetic atom more, and along b, the hardest, 0.0278. The barrier between the first two is K = 0.047 MJ/m³, to within about 0.021 from the k-points and how they are summed.", "In meV per magnetic atom, the energy along a less that along c is made of +0.0019 from spin–orbit coupling in second variation with smearing, −0.0012 from removing the smearing and +0.0044 from the dipolar fields between the atoms (without a sample's shape). Half the change in each element's spin–orbit energy is Mn +0.0006, Al +0.0013. That splits what two elements cause together equally between them, and would add up to the first part if second order were exact. The shares leave out what removing the smearing adds, so they are at best a rough guide to which element causes the anisotropy.", "Orbital moments are means over a site's atoms, projected on orthogonalised (Löwdin) atomic orbitals, in second variation, and positive where parallel to the atom's spin.", "The dipolar part is summed over the spin density of the run without spin–orbit coupling. It leaves out each atom's field on itself, taking an atom to be all the points that lie nearest to it. With touching spheres as the atoms, it would be +0.0046 meV per magnetic atom, in place of +0.0044.", "In its projected form, r²SCAN sees the spin density only along the direction that is being tested, so a tilt of the spins away from that direction has no exchange field.", "The finest k-mesh has 1,728 points. The directions' energies are summed on it by tetrahedra, which have no smearing but converge more slowly with the k-mesh. The density, the spin and orbital moments and the elements' shares have a Gaussian smearing of 0.1 eV. The PAW data and the cutoff, of 528 eV, are the defaults of the DFT code.", "The remaining notes are on the crystal's structure and ground state.", "The crystal's relaxation moved far from the starting structure."]}, "run_times": {"this_property": ["r²SCAN single point (12 atoms, 216 k-points, spin-polarised): 27 s on 4 vCPUs (Intel Xeon).", "NumPy and SciPy, dipolar sum over the spin density: 8 s on 4 vCPUs (Intel Xeon).", "r²SCAN single point with force-theorem magnetic anisotropy, continued from the converged state (12 atoms, 216 k-points, 1,728-point k-mesh for the non-self-consistent bands, spin-polarised): 6.5 min on 4 vCPUs (Intel Xeon).", "Together these used 28 vCPU-minutes."]}}